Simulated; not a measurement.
{"formula": "Ca2HfH8", "space_group": "Imm2", "property": "effective masses", "method": {"name": "r²SCAN without spin–orbit coupling or phonons, as the bare bands' conductivity masses, averaged over each edge's carriers at 300 K", "program": "The DFT code and BoltzTraP2 26.3.1", "known_error": "In our tests against HSE06 with spin–orbit coupling, r²SCAN's mean masses were 8% off for the electrons of 12 semiconductors and 13% off for the holes of nine, which were mostly too light."}, "notes": ["A carrier's mass is the harmonic mean over directions.", "The distance to the next band is the least at one k-point, among the states within 0.1 eV of the edge.", "Coordinates of k are in the reciprocal axes of the conventional cell.", "The remaining notes are on the crystal's structure and ground state.", "The gap in r²SCAN is typically 20 to 30% too narrow, by our tests."], "caution": "Some of these results are doubtful; see the notes after them.", "structure": {"cell": {"a": 5.209, "b": 10.381, "c": 3.839}, "sites": [["Ca", "4d", 0, 0.3253, 0], ["Hf", "2a", 0, 0, 0.1294], ["H", "4c", 0.2518, 0, 0.4851], ["H", "4d", 0, 0.1567, 0.4264], ["H", "8e", 0.244, 0.3663, 0.4963]], "relaxed_in": "r²SCAN", "starting_structure": "a guess, made by putting other elements into another crystal's structure, and relaxing or resizing it with learned potentials"}, "values": {"electron_mass_mₑ": 1.1, "electron_masses_by_direction_mₑ": {"along c": 0.92, "along a": 1.1, "along b": 1.5}, "electron_density_of_states_mass_mₑ": 1.5, "effective_density_of_conduction_states_at_300_K_per_cm3": 4.7e+19, "conduction_bottom_at": "zone-boundary point k = (0, 1, 0)", "distance_to_the_next_conduction_band_eV": 1.24, "hole_mass_mₑ": 0.99, "hole_masses_by_direction_mₑ": {"along c": 0.56, "along a": 0.9, "along b": 7.7}, "hole_density_of_states_mass_mₑ": 3.8, "effective_density_of_valence_states_at_300_K_per_cm3": 1.8e+20, "valence_top_at": "near k = (0.33, 1, 0)", "distance_to_the_next_valence_band_eV": 0.01}, "ground_state": {"method": "r²SCAN", "program": "dft", "energy_above_hull_meV_per_atom": 0, "magnetic_order": "none"}, "notes_on_the_results": {"notes": ["HSE06 puts the conduction bottom near k = (0, 0, 0.53), so the electrons' masses may differ from these."]}, "run_times": {"this_property": ["r²SCAN single point with band energies, 2 runs (11 atoms, 96 k-points): 7 s (bands at 1 k-point) and 17 s (bands at 93 k-points) on 4 vCPUs (Intel Xeon).", "r²SCAN single point with band energies, 4 runs (11 atoms, 96 k-points): from 4 s (bands at 255 k-points) to 15 s (bands at 280 k-points) on 16 vCPUs, summing to 39 s.", "BoltzTraP2, band interpolation and Boltzmann transport (11 atoms, 3 bands, 588 irreducible k-points): 8 s on 4 vCPUs (AMD EPYC).", "Together these used 13 vCPU-minutes."]}}